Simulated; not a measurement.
{"series": "Light impurities in RhSi, at Rh vacancies", "what_changes": "the guest", "about": "These values are gathered from the members' own records, and the series may have further members that aren't given here. A pair of members is compared in the methods that have both. The methods disagree on it if two put it in opposite orders, each by more than any stated margin, and it's otherwise too close to tell if one is within that margin. Signs are counted likewise. A percentage is null where the mean size is within the margin. Agreement between methods doesn't show that they're right.", "quantities": [{"quantity": "the static solution energy from the guest's element, with the removed atom going to its own pure element, in eV", "methods_and_checks": ["Calculated in VASP, in an ideal crystal, at r²SCAN's structures, which began from learned potentials' searches. The other methods are single points. We found no sound measurement for this sort of guest and host, so these values are unchecked."], "members": [{"member": "H", "note": "The guest's element is taken as H₂ gas.", "r²SCAN": 3.1, "r²SCAN+rVV10": 3.14, "PBEsol": 2.98, "RPBE": 3.04}, {"member": "He", "note": "The guest's element is taken as He gas.", "r²SCAN": 4.51, "r²SCAN+rVV10": 4.55, "PBEsol": 4.31, "RPBE": 4.34}, {"member": "B", "note": "The guest's element is taken as α-rhombohedral B.", "r²SCAN": 3.79, "r²SCAN+rVV10": 3.84, "PBEsol": 3.73, "RPBE": 3.55}, {"member": "C", "note": "The guest's element is taken as diamond, which is not its standard state. That vacancy isn't a plain one: with the guest a host atom leaves its site.", "r²SCAN": 4.43, "r²SCAN+rVV10": 4.49, "PBEsol": 4.43, "RPBE": 4.15}, {"member": "N", "note": "The guest's element is taken as N₂ gas.", "r²SCAN": 2.84, "r²SCAN+rVV10": 2.77, "PBEsol": 2.76, "RPBE": 3.11}, {"member": "O", "note": "The guest's element is taken as O₂ gas.", "r²SCAN": 0.27, "r²SCAN+rVV10": 0.21, "PBEsol": 0.17, "RPBE": 0.59}, {"member": "P", "note": "The guest's element is taken as P₂ gas, which is not its standard state. In the lowest interstitial at least one of the host's atoms has left its own site, which may take a high barrier. The values assume that such an atom stays near, though it may go off altogether and leave the guest with a vacancy. By the quicker settings, the guest in the undisturbed crystal lies about 0.8 eV higher, and would have a higher solution energy, a stronger binding to vacancies and perhaps a lower barrier, by up to that much. That vacancy isn't a plain one: with the guest a host atom takes another element's site. Its own record lists a doubt.", "r²SCAN": 2.16, "r²SCAN+rVV10": 1.96, "PBEsol": 1.73, "RPBE": 2.26}, {"member": "S", "note": "The guest's element is taken as S₂ gas, which is not its standard state.", "r²SCAN": 2.62, "r²SCAN+rVV10": 2.47, "PBEsol": 2.21, "RPBE": 2.63}, {"member": "Cl", "note": "The guest's element is taken as Cl₂ gas.", "r²SCAN": 4.14, "r²SCAN+rVV10": 4.05, "PBEsol": 3.97, "RPBE": 4.24}, {"member": "Ar", "note": "The guest's element is taken as Ar gas. That vacancy isn't a plain one: with the guest a host atom leaves its site. Its own record lists a doubt.", "r²SCAN": 8.48, "r²SCAN+rVV10": 8.41, "PBEsol": 8.3, "RPBE": 8.49}, {"member": "Br", "note": "The guest's element is taken as Br₂ gas, which is not its standard state. In the lowest interstitial at least one of the host's atoms has left its own site, which may take a high barrier. The values assume that such an atom stays near, though it may go off altogether and leave the guest with a vacancy. Its own record lists a doubt.", "r²SCAN": 5.14, "r²SCAN+rVV10": 5.03, "PBEsol": 4.79, "RPBE": 5.09}, {"member": "I", "note": "The guest's element is taken as I₂ gas, which is not its standard state. In the lowest interstitial at least one of the host's atoms has left its own site, which may take a high barrier. The values assume that such an atom stays near, though it may go off altogether and leave the guest with a vacancy. That vacancy isn't a plain one: with the guest a host atom takes another element's site. Its own record lists a doubt.", "r²SCAN": 6.2, "r²SCAN+rVV10": 6.0, "PBEsol": 5.74, "RPBE": 6.1}], "agreement": {"margin": 0.03, "all methods": {"on_each_member's_sign": {"agree": 12, "disagree": 0}, "on_each_pair's_order": {"agree": 63, "disagree": 3}}, "r²SCAN+rVV10 against r²SCAN": {"on_each_member's_sign": {"agree": 12, "disagree": 0}, "on_each_pair's_order": {"agree": 66, "disagree": 0}, "mean_difference": -0.0633, "mean_absolute_difference_as_percent_of_the_mean_size": 2.4, "mean_absolute_difference_in_changes_between_members_as_percent_of_their_mean_size": 4.6}, "PBEsol against r²SCAN": {"on_each_member's_sign": {"agree": 12, "disagree": 0}, "on_each_pair's_order": {"agree": 65, "disagree": 1}, "mean_difference": -0.213, "mean_absolute_difference_as_percent_of_the_mean_size": 5.4, "mean_absolute_difference_in_changes_between_members_as_percent_of_their_mean_size": 7.8}, "RPBE against r²SCAN": {"on_each_member's_sign": {"agree": 12, "disagree": 0}, "on_each_pair's_order": {"agree": 64, "disagree": 2}, "mean_difference": -0.0075, "mean_absolute_difference_as_percent_of_the_mean_size": 3.6, "mean_absolute_difference_in_changes_between_members_as_percent_of_their_mean_size": 9.1}}}, {"quantity": "the static binding energy of an interstitial guest to the vacancy, positive where they attract, in eV", "methods_and_checks": ["Calculated in VASP, in an ideal crystal, at r²SCAN's structures, which began from learned potentials' searches. The other methods are single points. We found no sound measurement for this sort of guest and host, so these values are unchecked."], "members": [{"member": "H", "r²SCAN": 0.54, "r²SCAN+rVV10": 0.52, "PBEsol": 0.38, "RPBE": 0.48}, {"member": "He", "r²SCAN": 2.23, "r²SCAN+rVV10": 2.24, "PBEsol": 2.16, "RPBE": 2.15}, {"member": "B", "r²SCAN": 0.58, "r²SCAN+rVV10": 0.57, "PBEsol": 0.53, "RPBE": 0.53}, {"member": "C", "note": "That vacancy isn't a plain one: with the guest a host atom leaves its site.", "r²SCAN": 1.75, "r²SCAN+rVV10": 1.8, "PBEsol": 1.77, "RPBE": 1.67}, {"member": "N", "r²SCAN": 2.17, "r²SCAN+rVV10": 2.23, "PBEsol": 2.08, "RPBE": 1.98}, {"member": "O", "r²SCAN": 2.93, "r²SCAN+rVV10": 2.98, "PBEsol": 2.97, "RPBE": 2.79}, {"member": "P", "note": "In the lowest interstitial at least one of the host's atoms has left its own site, which may take a high barrier. The values assume that such an atom stays near, though it may go off altogether and leave the guest with a vacancy. By the quicker settings, the guest in the undisturbed crystal lies about 0.8 eV higher, and would have a higher solution energy, a stronger binding to vacancies and perhaps a lower barrier, by up to that much. That vacancy isn't a plain one: with the guest a host atom takes another element's site. Its own record lists a doubt.", "r²SCAN": 2.34, "r²SCAN+rVV10": 2.45, "PBEsol": 2.68, "RPBE": 2.34}, {"member": "S", "r²SCAN": 3.36, "r²SCAN+rVV10": 3.47, "PBEsol": 3.57, "RPBE": 3.28}, {"member": "Cl", "r²SCAN": 3.78, "r²SCAN+rVV10": 3.84, "PBEsol": 3.8, "RPBE": 3.61}, {"member": "Ar", "note": "That vacancy isn't a plain one: with the guest a host atom leaves its site. Its own record lists a doubt.", "r²SCAN": 3.68, "r²SCAN+rVV10": 3.75, "PBEsol": 3.6, "RPBE": 3.48}, {"member": "Br", "note": "In the lowest interstitial at least one of the host's atoms has left its own site, which may take a high barrier. The values assume that such an atom stays near, though it may go off altogether and leave the guest with a vacancy. Its own record lists a doubt.", "r²SCAN": 3.38, "r²SCAN+rVV10": 3.46, "PBEsol": 3.73, "RPBE": 3.38}, {"member": "I", "note": "In the lowest interstitial at least one of the host's atoms has left its own site, which may take a high barrier. The values assume that such an atom stays near, though it may go off altogether and leave the guest with a vacancy. That vacancy isn't a plain one: with the guest a host atom takes another element's site. Its own record lists a doubt.", "r²SCAN": 2.72, "r²SCAN+rVV10": 2.82, "PBEsol": 2.96, "RPBE": 2.66}], "agreement": {"margin": 0.03, "all methods": {"on_each_member's_sign": {"agree": 12, "disagree": 0}, "on_each_pair's_order": {"agree": 61, "disagree": 1, "too_close_to_tell": 4}}, "r²SCAN+rVV10 against r²SCAN": {"on_each_member's_sign": {"agree": 12, "disagree": 0}, "on_each_pair's_order": {"agree": 64, "disagree": 0, "too_close_to_tell": 2}, "mean_difference": 0.0558, "mean_absolute_difference_as_percent_of_the_mean_size": 2.5, "mean_absolute_difference_in_changes_between_members_as_percent_of_their_mean_size": 4.0}, "PBEsol against r²SCAN": {"on_each_member's_sign": {"agree": 12, "disagree": 0}, "on_each_pair's_order": {"agree": 62, "disagree": 1, "too_close_to_tell": 3}, "mean_difference": 0.0642, "mean_absolute_difference_as_percent_of_the_mean_size": 5.7, "mean_absolute_difference_in_changes_between_members_as_percent_of_their_mean_size": 16.1}, "RPBE against r²SCAN": {"on_each_member's_sign": {"agree": 12, "disagree": 0}, "on_each_pair's_order": {"agree": 65, "disagree": 0, "too_close_to_tell": 1}, "mean_difference": -0.0925, "mean_absolute_difference_as_percent_of_the_mean_size": 3.8, "mean_absolute_difference_in_changes_between_members_as_percent_of_their_mean_size": 6.2}}}]}